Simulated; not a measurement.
{"formula": "KCaAt3", "space_group": "Cmcm", "property": "orbital make-up of the electronic states", "method": {"name": "r²SCAN+rVV10, with Löwdin's projections of the states", "program": "our DFT code", "known_error": "In our tests on 61 crystals, our DFT code and VASP agreed within 0.05 eV on a centre and 1 point on a share nine times in ten, but another choice of orbitals often changes a share by 10 to 60% of itself, and typically moves a centre by 0.1 eV, or by 0.3 for an early metal's d and 0.7 for a metal's p."}, "notes": ["Our DFT code projects the states on free atoms' orbitals, made orthogonal by Löwdin's method, and our own script averages over energy, so counts and shares are approximate.", "A shell's centre is the mean energy of the middle 80% of its filled states, over all its element's atoms, and its marks are the means around their 10% and 90% points. Its count includes its share of the bonds, so a formally empty shell has one too.", "Energies are from the valence-band top, and states are counted down to −17 eV. A shell may have gaps between its marks, so its centre is a mean and needn't be a level. Weight in a distant band can pull a mark far out, and the centre too.", "The shares of the highest filled and the lowest empty state are means over any states that are degenerate with them. Those within 0.3 eV can differ, since a flatter band nearby can outweigh that state.", "The empty d shell of Ca is projected on for the shares, and not for the counts.", "The d shell of Ca is wide enough to take in part of the neighbours' states, so its weight in the filled states can be too high.", "These states are calculated without spin–orbit coupling, which would split At 6p.", "The remaining notes are on the crystal's structure and ground state.", "Nearly all the compounds of At from which the hull is built are copies of like elements' compounds, so a missing competing phase is likelier than usual.", "Spin–orbit coupling, left out unless a result names it, is strong in At. In our r²SCAN tests it raised four astatides' formation energies by 0.2 eV per At atom, lowered KAtF₄'s by as much, and narrowed the astatides' gaps by up to 0.9 eV.", "The gap in r²SCAN+rVV10 is typically 20 to 30% too narrow, by our tests.", "With spin–orbit coupling a gap in r²SCAN+rVV10 is usually too narrow, so it needn't be nearer the real one than the gap without."], "caution": "Some of these results are doubtful; see the notes after them.", "values": {"filled_shells": {"K 3p": {"electrons_per_atom": 6.0, "centre_eV": -13.17, "lower_mark_eV": -13.4, "upper_mark_eV": -13.1}, "At 6p": {"electrons_per_atom": 5.7, "centre_eV": -1.25, "lower_mark_eV": -2.3, "upper_mark_eV": -0.4}}, "shares_within_0.3_eV_of_the_valence_band_top_percent": {"At 6p": 97, "Ca 3d": 2, "the rest": 1}, "shares_within_0.3_eV_of_the_conduction_band_bottom_percent": {"Ca 3d": 41, "At 6p": 2, "the rest": 57}, "shares_of_the_highest_filled_state_percent": {"At 6p": 99, "the rest": 1}, "shares_of_the_lowest_empty_state_percent": {"Ca 3d": 5, "the rest": 95}}, "structure": {"cell": {"a": 4.649, "b": 15.355, "c": 11.923}, "sites": [["K", "4c", 0, 0.2501, 0.25], ["Ca", "4a", 0, 0, 0], ["At", "4c", 0, 0.9268, 0.25], ["At", "8f", 0, 0.3605, 0.5565]], "relaxed_in": "r²SCAN+rVV10", "starting_structure": "a guess, made by putting other elements into another crystal's structure, with its cell estimated from like compounds, by learned potentials and a fit to DFT's volumes"}, "ground_state": {"method": "r²SCAN+rVV10", "program": "our DFT code", "energy_above_hull_meV_per_atom": 3, "magnetic_order": "none"}, "notes_on_the_results": {"notes": ["The highest energy at which K 3p holds most of the states is −13.04 eV, and the next band begins 10.25 eV above that.", "The rest of the states lies in shells that aren't named, such as most elements' outer s, or in no orbital, as between the atoms. At the conduction-band bottom it is so large that the named shells are a poor description. Most metals' empty p shells aren't projected on, so their neighbours' counts and shares take in part of that weight."]}, "run_times": {"this_property": ["Our DFT code, r²SCAN+rVV10 single point with density of states, 2 runs (10 atoms, 108 k-points, 845-point k-mesh for the density of states): 76 to 85 s each on 16 vCPUs (Intel Xeon).", "Of these, the runs added for the analysis of the shells (methods run: r²SCAN+rVV10) used 23 vCPU-minutes.", "Of these, the runs added for the analysis of the band edges (methods run: r²SCAN+rVV10) used 20 vCPU-minutes.", "A calculation may also rest on runs that weren't added for it."]}}